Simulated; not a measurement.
{"formula": "Rb2B2P2O9", "space_group": "P-1", "property": "orbital make-up of the electronic states", "method": {"name": "r²SCAN, with Löwdin's projections of the states", "program": "our DFT code", "known_error": "In our tests on 61 crystals, our DFT code and VASP agreed within 0.05 eV on a centre and 1 point on a share nine times in ten, but another choice of orbitals often changes a share by 10 to 60% of itself, and typically moves a centre by 0.1 eV, or by 0.3 for an early metal's d and 0.7 for a metal's p."}, "notes": ["Our DFT code projects the states on free atoms' orbitals, made orthogonal by Löwdin's method, and our own script averages over energy, so counts and shares are approximate.", "A shell's centre is the mean energy of the middle 80% of its filled states, over all its element's atoms, and its marks are the means around their 10% and 90% points. Its count includes its share of the bonds, so a formally empty shell has one too.", "What a shell has below the lowest energy that is counted, as in the 2s bands of N, O and F, is left out, so its count can be short.", "Energies are from the valence-band top, and states are counted down to −12 eV, or −17 for Rb 4p. A shell may have gaps between its marks, so its centre is a mean and needn't be a level. Weight in a distant band can pull a mark far out, and the centre too.", "The shares of the highest filled and the lowest empty state are means over any states that are degenerate with them. Those within 0.3 eV can differ, since a flatter band nearby can outweigh that state.", "These states are calculated without spin–orbit coupling, which would split Rb 4p.", "The remaining notes are on the crystal's structure and ground state.", "The gap in r²SCAN is typically 20 to 30% too narrow, by our tests."], "caution": "Some of these results are doubtful; see the notes after them.", "structure": {"cell": {"a": 4.49, "b": 6.31, "c": 7.71, "alpha": 94.3, "beta": 106.47, "gamma": 108.59}, "sites": [["Rb", "2i", 0.2251, 0.7901, 0.6513], ["B", "2i", 0.1535, 0.22, 0.9769], ["P", "2i", 0.3728, 0.6463, 0.2036], ["O", "1a", 0, 0, 0], ["O", "2i", 0.0513, 0.7043, 0.1755], ["O", "2i", 0.259, 0.3821, 0.1549], ["O", "2i", 0.4123, 0.272, 0.6006], ["O", "2i", 0.4688, 0.2405, 0.9364]], "relaxed_in": "r²SCAN", "starting_structure": "a guess, made by putting other elements into another crystal's structure, and relaxing or resizing it with learned potentials"}, "values": {"filled_shells": {"Rb 4p": {"electrons_per_atom": 6.0, "centre_eV": -8.35, "lower_mark_eV": -8.6, "upper_mark_eV": -8.0}, "B 2p": {"electrons_per_atom": 1.1, "centre_eV": -6.65, "lower_mark_eV": -9.0, "upper_mark_eV": -2.8}, "P 3p": {"electrons_per_atom": 1.1, "centre_eV": -5.59, "lower_mark_eV": -8.7, "upper_mark_eV": -2.1}, "O 2p": {"electrons_per_atom": 5.0, "centre_eV": -2.98, "lower_mark_eV": -7.9, "upper_mark_eV": -0.4}}, "shares_within_0.3_eV_of_the_valence_band_top_percent": {"O 2p": 98, "the rest": 2}, "shares_within_0.3_eV_of_the_conduction_band_bottom_percent": {"O 2p": 2, "the rest": 97}, "shares_of_the_highest_filled_state_percent": {"O 2p": 98, "the rest": 2}, "shares_of_the_lowest_empty_state_percent": {"O 2p": 1, "the rest": 99}}, "ground_state": {"method": "r²SCAN", "program": "our DFT code", "energy_above_hull_meV_per_atom": 0, "magnetic_order": "none"}, "notes_on_the_results": {"notes": ["The highest energy at which Rb 4p holds most of the states is −8.10 eV, with no empty range between that and the next filled states.", "The rest of the states lies in shells that aren't named, such as most elements' outer s, or in no orbital, as between the atoms. At the conduction-band bottom it is so large that the named shells are a poor description. Most metals' empty p shells aren't projected on, so their neighbours' counts and shares take in part of that weight."]}, "run_times": {"this_property": ["Our DFT code, r²SCAN single point with density of states (15 atoms, 120 k-points, 1,120-point k-mesh for the density of states): 33 s on 16 vCPUs (Intel Xeon)."]}}